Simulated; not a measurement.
{"series": "Wet etching by F⁻, with 3 further water molecules: Si(CH₃)₂ in a ring of O and SiH₂", "what_changes": "the ring's size", "about": "These values are gathered from the members' own records, and the series may have further members that aren't given here. A pair of members is compared in the methods that have both. The methods disagree on it if two put it in opposite orders, each by more than any stated margin, and it's otherwise too close to tell if one is within that margin. Signs are counted likewise. A percentage is null where the mean size is within the margin. Agreement between methods doesn't show that they're right.", "quantities": [{"quantity": "the free-energy barrier at 25 °C, in kJ/mol, as the largest rise from the separate reactants, their complex or an intermediate", "methods_and_checks": ["Each cluster is a free molecule, whose name gives the bond that breaks after a dash, or as atoms 1 and 2 of its SMILES, and one step's rate isn't a film's etch rate. The functionals' values are def2-TZVPD single points by PySCF 2.15.1, in SMD water unless another continuum is named, on B3LYP-D4's structures, which a learned potential proposed, and with B3LYP-D4's vibrations. Any CCSD(T) is Psi4 1.11's DLPNO, with MP2's correction to the basis limit and ωB97M-V's solvation. The separate reactants are the cluster alone, and the etchant with its waters, each at 1 mol/L but for water, which is pure. Every method's barrier is along the path whose top is the lowest found by ωB97M-V, though it may start from a minimum beside that path, and every method's highest free energy is on that same path, which needn't be the lowest by the other methods. These calculations missed their check against measurements. ωB97M-V's barriers are 13 kJ/mol (17%) off on average for molecules in water, and order 49 of 53 clearly different pairs rightly, but its differences are about as far off as the measured ones are large. Against films' etch rates it's 27 kJ/mol (30%) off for Si, Ge and their compounds, and 44 (54%) too low for metals' oxides. It orders only 24 of 35 clear pairs of films rightly, and wrongly makes nitride faster than silica in dilute HF, and Ge slower than Si in H₂O₂."], "members": [{"member": "Si(CH₃)₂–O in the ring Si(CH₃)₂O(SiH₂O)", "note": "Associative.", "ωB97M-V": 34.7, "PBE0-D3(BJ)": 40.3, "r²SCAN-D4": 32.9, "LC-ωPBE-D3(BJ)": 40.1, "CCSD(T)": 39.2, "ωB97M-V in C-PCM": 39.4}, {"member": "Si(CH₃)₂–O in the ring Si(CH₃)₂O(SiH₂O)₂", "note": "Associative.", "ωB97M-V": 64.2, "PBE0-D3(BJ)": 71.1, "r²SCAN-D4": 62.9, "LC-ωPBE-D3(BJ)": 74.7, "ωB97M-V in C-PCM": 62.4}, {"member": "Si(CH₃)₂–O in the ring Si(CH₃)₂O(SiH₂O)₃", "note": "Associative.", "ωB97M-V": 78.4, "PBE0-D3(BJ)": 85.7, "r²SCAN-D4": 76.2, "LC-ωPBE-D3(BJ)": 90.0, "ωB97M-V in C-PCM": 77.2}], "agreement": {"margin": 4.0, "all methods": {"on_each_member's_sign": {"agree": 3, "disagree": 0}, "on_each_pair's_order": {"agree": 3, "disagree": 0}}, "PBE0-D3(BJ) against ωB97M-V": {"on_each_member's_sign": {"agree": 3, "disagree": 0}, "on_each_pair's_order": {"agree": 3, "disagree": 0}, "mean_difference": 6.6, "mean_absolute_difference_as_percent_of_the_mean_size": 11.2, "mean_absolute_difference_in_changes_between_members_as_percent_of_their_mean_size": 3.9}, "r²SCAN-D4 against ωB97M-V": {"on_each_member's_sign": {"agree": 3, "disagree": 0}, "on_each_pair's_order": {"agree": 3, "disagree": 0}, "mean_difference": -1.77, "mean_absolute_difference_as_percent_of_the_mean_size": 3.0, "mean_absolute_difference_in_changes_between_members_as_percent_of_their_mean_size": 2.1}, "LC-ωPBE-D3(BJ) against ωB97M-V": {"on_each_member's_sign": {"agree": 3, "disagree": 0}, "on_each_pair's_order": {"agree": 3, "disagree": 0}, "mean_difference": 9.17, "mean_absolute_difference_as_percent_of_the_mean_size": 15.5, "mean_absolute_difference_in_changes_between_members_as_percent_of_their_mean_size": 14.2}, "ωB97M-V in C-PCM against ωB97M-V": {"on_each_member's_sign": {"agree": 3, "disagree": 0}, "on_each_pair's_order": {"agree": 3, "disagree": 0}, "mean_difference": 0.567, "mean_absolute_difference_as_percent_of_the_mean_size": 4.3, "mean_absolute_difference_in_changes_between_members_as_percent_of_their_mean_size": 14.9}}}, {"quantity": "the path's highest free energy above the separate reactants at 25 °C, in kJ/mol", "methods_and_checks": ["Each cluster is a free molecule, whose name gives the bond that breaks after a dash, or as atoms 1 and 2 of its SMILES, and one step's rate isn't a film's etch rate. The functionals' values are def2-TZVPD single points by PySCF 2.15.1, in SMD water unless another continuum is named, on B3LYP-D4's structures, which a learned potential proposed, and with B3LYP-D4's vibrations. Any CCSD(T) is Psi4 1.11's DLPNO, with MP2's correction to the basis limit and ωB97M-V's solvation. The separate reactants are the cluster alone, and the etchant with its waters, each at 1 mol/L but for water, which is pure. Every method's barrier is along the path whose top is the lowest found by ωB97M-V, though it may start from a minimum beside that path, and every method's highest free energy is on that same path, which needn't be the lowest by the other methods. These calculations missed their check against measurements. ωB97M-V's barriers are 13 kJ/mol (17%) off on average for molecules in water, and order 49 of 53 clearly different pairs rightly, but its differences are about as far off as the measured ones are large. Against films' etch rates it's 27 kJ/mol (30%) off for Si, Ge and their compounds, and 44 (54%) too low for metals' oxides. It orders only 24 of 35 clear pairs of films rightly, and wrongly makes nitride faster than silica in dilute HF, and Ge slower than Si in H₂O₂."], "members": [{"member": "Si(CH₃)₂–O in the ring Si(CH₃)₂O(SiH₂O)", "ωB97M-V": 34.7, "PBE0-D3(BJ)": 40.3, "r²SCAN-D4": 32.9, "LC-ωPBE-D3(BJ)": 40.1, "CCSD(T)": 39.2, "ωB97M-V in C-PCM": 39.4}, {"member": "Si(CH₃)₂–O in the ring Si(CH₃)₂O(SiH₂O)₂", "ωB97M-V": 64.2, "PBE0-D3(BJ)": 71.1, "r²SCAN-D4": 62.9, "LC-ωPBE-D3(BJ)": 74.7, "ωB97M-V in C-PCM": 62.4}, {"member": "Si(CH₃)₂–O in the ring Si(CH₃)₂O(SiH₂O)₃", "ωB97M-V": 78.4, "PBE0-D3(BJ)": 85.7, "r²SCAN-D4": 76.2, "LC-ωPBE-D3(BJ)": 90.0, "ωB97M-V in C-PCM": 77.2}], "agreement": {"margin": 4.0, "all methods": {"on_each_member's_sign": {"agree": 3, "disagree": 0}, "on_each_pair's_order": {"agree": 3, "disagree": 0}}, "PBE0-D3(BJ) against ωB97M-V": {"on_each_member's_sign": {"agree": 3, "disagree": 0}, "on_each_pair's_order": {"agree": 3, "disagree": 0}, "mean_difference": 6.6, "mean_absolute_difference_as_percent_of_the_mean_size": 11.2, "mean_absolute_difference_in_changes_between_members_as_percent_of_their_mean_size": 3.9}, "r²SCAN-D4 against ωB97M-V": {"on_each_member's_sign": {"agree": 3, "disagree": 0}, "on_each_pair's_order": {"agree": 3, "disagree": 0}, "mean_difference": -1.77, "mean_absolute_difference_as_percent_of_the_mean_size": 3.0, "mean_absolute_difference_in_changes_between_members_as_percent_of_their_mean_size": 2.1}, "LC-ωPBE-D3(BJ) against ωB97M-V": {"on_each_member's_sign": {"agree": 3, "disagree": 0}, "on_each_pair's_order": {"agree": 3, "disagree": 0}, "mean_difference": 9.17, "mean_absolute_difference_as_percent_of_the_mean_size": 15.5, "mean_absolute_difference_in_changes_between_members_as_percent_of_their_mean_size": 14.2}, "ωB97M-V in C-PCM against ωB97M-V": {"on_each_member's_sign": {"agree": 3, "disagree": 0}, "on_each_pair's_order": {"agree": 3, "disagree": 0}, "mean_difference": 0.567, "mean_absolute_difference_as_percent_of_the_mean_size": 4.3, "mean_absolute_difference_in_changes_between_members_as_percent_of_their_mean_size": 14.9}}}]}